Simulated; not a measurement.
{"subject": "Diffusion of In along the coincidence interface of Cu(111) with Si-terminated 3C-SiC(111)", "series": ["Solutes and the host's own atoms diffusing along the coincidence interface of Cu(111) with Si-terminated 3C-SiC(111), in which the moving element changes", "Diffusion of In along interfaces of Cu (fcc), in which the liner or cap changes"], "method": "Plane-wave PAW r²SCAN, at a cutoff of 450 eV, with no spin–orbit coupling, zero-point energy, tunnelling or entropy. The periodic cell has 163 sites and one defect, 9.1 Å from its images. Its size is fixed, as are the atoms at its second interface, 14.4 Å away through the Cu and 10.3 Å on the other side. The perfect crystal's cell has 108 sites, and meshes that are about as dense. A learned potential proposed the defect's forms and the hops between them, some of several atoms at once, from 4.5 Å into the Cu, where heights are negative, to 1.0 Å beyond the interface. The guest wasn't tried on the sites of the SiC or inside that, where it may lie lower. An optimiser of ours then relaxed on r²SCAN's forces the forms that might be lowest, and the forms and saddles of the lowest routes, aiming at 0.03 eV/Å, on 6 k-points and with a Gaussian smearing of 0.25 eV. Those runs had no spin. Hops in which atoms pass from site to site in a ring round the cell were left out. Each relaxed hop was traced from end to end, in steps that move no atom by more than about 1 Å, so a short one may have no points but its ends and its top. No frequencies were calculated. Each energy is a single point on 34 k-points, with a search for lower electronic states, extrapolated from a smearing of 0.15 eV. There the program solves a few k-points and interpolates to the rest, and the search's trials take a coarser mesh. The other methods are such single points on r²SCAN's deciding structures, on 34 k-points, scaled to their own volume of Cu: PBEsol (390 eV, lengths × 0.9964) and RPBE (390 eV, lengths × 1.0269). Lengths, charges and moments are r²SCAN's. A route is a chain of hops that carries In on without end, at least partly along the named direction, and its migration barrier is its highest point over that defect's lowest form. A guest and its vacancy or extra atom travel together, within about half the cell's width, so routes on which they part are left out. Each activation energy counts from the lowest state in its own cell, so where the interface binds the mover it can have a higher one than the crystal and still carry more. An activation energy adds the cost of forming that defect from the lowest state of In in the same cell, with the host's atoms taken from or given to the perfect crystal.", "known_errors": "In random cases without a gap, a second search, twice as hard and on another potential, changed the easiest direction's value by 0.03 eV on average (2% of the mean value), and by over 0.1 eV in 4 of 32, and the other direction's by 0.02 eV on average (1% of the mean value), and by over 0.1 eV in 3 of 32. In tests, mostly of metals' grain boundaries, a new search in a cell of about twice the area changed the easiest direction's value by 0.15 eV on average (8% of the mean value), and by over 0.1 eV in 7 of 12, and the other direction's by 0.13 eV on average (6% of the mean value), and by over 0.1 eV in 3 of 11. One ordered boundary or interface at 0 K isn't a real one, which is more disordered and has many routes.", "lab_check": "This sort missed its lab check, of activation energies along wires' interfaces. Differences between liners or caps were off by 0.39 eV, or 128% of their measured size. Real liners and caps are often amorphous, and ours are crystals.", "clean_interface": {"method": "r²SCAN", "surface_cells_of_wire_and_partner": [13, 9], "angle_between_their_shortest_lattice_vectors_deg": 13.9, "wire_strain_percent": 0, "partner_principal_strains_percent": [-1.4, -1.4], "wire_thickness_A": 14.4, "partner_thickness_A": 10.3, "wire_atoms_in_a_full_layer": 13, "wire_atoms_added_at_the_interface": 0, "wires_outer_layers": [{"atoms": 13, "spacing_from_the_partners_first_layer_A": 2.2}], "pairs_across_the_interface": {"Cu-C": {"shortest_A": 2.81}, "Cu-Si": {"shortest_A": 2.33, "within_2.92_A": {"pairs_per_nm2": 26.4, "mean_A": 2.55}}}, "work_of_separation_J_m2": 3.3, "work_of_parting_one_layer_within_the_wire_J_m2": 2.95, "found_by": "learned potentials' searches over translations and the number of the wire's atoms, with the lowest forms relaxed in r²SCAN. The orientation and termination were chosen, and the interface was kept sharp."}, "in_the_perfect_crystal": [{"defect": "In on a site", "searched": {"PET-MAD": {"starts": 5, "forms": 1}, "r²SCAN": {"forms": 1}}, "forms": [{"form": "A", "In": {"neighbours_A": {"Cu": [2.61, 2.61, 2.61, 2.61, 2.61, 2.62, 2.62, 2.62, 2.62, 2.62, 2.62, 2.62]}, "next_atom_beyond_those_A": 3.58, "Voronoi_volume_A3": 12.6, "from_the_nearest_Cu_site_A": 0.0, "Bader_charge_e": 0.42}, "over_the_lowest_form_eV": {"r²SCAN": 0.0}}], "lowest_form_over_the_lowest_state_of_In_here_eV": {"r²SCAN": 0.0, "PBEsol": 0.0, "RPBE": 0.0}}, {"defect": "In in place of Cu, with one Cu vacancy", "searched": {"PET-MAD": {"starts": 20, "forms": 5, "paths": 9}, "r²SCAN": {"forms": 2, "paths": 2, "further_tops_looked_at": 1}}, "forms": [{"form": "A", "In": {"neighbours_A": {"Cu": [2.56, 2.56, 2.56, 2.56, 2.61, 2.61, 2.69, 2.69, 2.69, 2.69, 2.76]}, "next_atom_beyond_those_A": 3.38, "Voronoi_volume_A3": 14.1, "from_the_nearest_Cu_site_A": 0.22, "Bader_charge_e": 0.43}, "emptiest_Cu_site_before_it_was_emptied": {"neighbours_A": {"Cu": [2.53, 2.53, 2.53, 2.53, 2.53, 2.53, 2.53, 2.53, 2.53, 2.53, 2.53, 2.53]}, "next_atom_beyond_those_A": 3.58, "Voronoi_volume_A3": 11.4}, "nearest_atom_to_that_site_now_A": 2.31, "In_to_that_A": 2.31, "over_the_lowest_form_eV": {"r²SCAN": 0.0}}, {"form": "B", "In": {"neighbours_A": {"Cu": [2.61, 2.61, 2.61, 2.61, 2.61, 2.62, 2.62, 2.62, 2.62, 2.62, 2.62, 2.62]}, "next_atom_beyond_those_A": 3.56, "Voronoi_volume_A3": 12.7, "from_the_nearest_Cu_site_A": 0.02, "Bader_charge_e": 0.42}, "emptiest_Cu_site_before_it_was_emptied": {"neighbours_A": {"Cu": [2.53, 2.53, 2.53, 2.53, 2.53, 2.53, 2.53, 2.53, 2.53, 2.53, 2.53, 2.53]}, "next_atom_beyond_those_A": 3.58, "Voronoi_volume_A3": 11.4}, "nearest_atom_to_that_site_now_A": 2.43, "In_to_that_A": 4.36, "over_the_lowest_form_eV": {"r²SCAN": 0.29}}], "lowest_form_over_the_lowest_state_of_In_here_eV": {"r²SCAN": 0.86, "PBEsol": 0.96, "RPBE": 0.75}, "main_hops": [{"hop": 1, "between_forms": ["A", "A"], "atoms_that_move_A": [["In", 2.09]], "In_at_the_top": {"neighbours_A": {"Cu": [2.46, 2.46, 2.46, 2.46, 2.78, 2.79, 2.79, 2.79]}, "next_atom_beyond_those_A": 3.32, "Voronoi_volume_A3": 15.6, "Bader_charge_e": 0.5}, "top_over_its_two_ends_eV": {"r²SCAN": [0.43, 0.43]}, "top_over_the_lowest_form_eV": {"r²SCAN": 0.43}}, {"hop": 2, "between_forms": ["A", "B"], "atoms_that_move_A": [["Cu", 2.42]], "Cu_at_the_top": {"neighbours_A": {"Cu": [2.34, 2.34, 2.34, 2.35]}, "next_atom_beyond_those_A": 2.74, "Voronoi_volume_A3": 14.5, "Bader_charge_e": 0.07}, "top_over_its_two_ends_eV": {"r²SCAN": [0.83, 0.54]}, "top_over_the_lowest_form_eV": {"r²SCAN": 0.83}}], "lowest_route_in_any_direction": {"hops_in_a_repeat": 7, "repeat_A": 2.53, "highest_hop": 2, "migration_barrier_eV": {"r²SCAN": 0.83, "PBEsol": 0.84, "RPBE": 0.71}}}, {"defect": "In as an interstitial, or on a site beside an interstitial Cu atom", "not_calculated": "The learned potential put this defect's forms, and any routes that it found, over 1 eV above another's."}], "at_the_interface": [{"defect": "In on a site", "searched": {"PET-MAD": {"starts": 26, "forms": 10}, "r²SCAN": {"forms": 10}}, "forms": [{"form": "A", "In": {"height_A": -3.12, "neighbours_A": {"Cu": [2.59, 2.59, 2.6, 2.6, 2.6, 2.62, 2.64, 2.65, 2.66, 2.68, 2.68, 2.7]}, "next_atom_beyond_those_A": 3.45, "Voronoi_volume_A3": 12.9, "from_the_nearest_Cu_site_A": 0.07, "Bader_charge_e": 0.42}, "over_the_lowest_form_eV": {"r²SCAN": 0.0}}, {"form": "B", "In": {"height_A": -3.15, "neighbours_A": {"Cu": [2.59, 2.6, 2.6, 2.6, 2.61, 2.61, 2.63, 2.63, 2.64, 2.65, 2.66, 2.69]}, "next_atom_beyond_those_A": 3.45, "Voronoi_volume_A3": 12.8, "from_the_nearest_Cu_site_A": 0.04, "Bader_charge_e": 0.41}, "over_the_lowest_form_eV": {"r²SCAN": 0.04}}, {"form": "C", "In": {"height_A": -1.22, "neighbours_A": {"Si": [2.52], "Cu": [2.59, 2.59, 2.59, 2.62, 2.62, 2.62, 2.64, 2.64, 2.64]}, "next_atom_beyond_those_A": 3.5, "Voronoi_volume_A3": 13.7, "from_the_nearest_Cu_site_A": 0.01, "Bader_charge_e": 0.22}, "over_the_lowest_form_eV": {"r²SCAN": 0.06}}], "lowest_form_over_the_lowest_state_of_In_here_eV": {"r²SCAN": 0.0, "PBEsol": 0.0, "RPBE": 0.0}}, {"defect": "In in place of Cu, with one Cu vacancy", "searched": {"PET-MAD": {"starts": 240, "forms": 209, "paths": 595}, "r²SCAN": {"forms": 26, "paths": 20, "further_tops_looked_at": 28}}, "forms": [{"form": "A", "In": {"height_A": -1.2, "neighbours_A": {"Cu": [2.53, 2.58, 2.59, 2.6, 2.7, 2.71, 2.71, 2.77], "Si": [2.53]}, "next_atom_beyond_those_A": 3.23, "Voronoi_volume_A3": 15.7, "from_the_nearest_Cu_site_A": 0.2, "Bader_charge_e": 0.32}, "emptiest_Cu_site_before_it_was_emptied": {"height_A": -1.07, "neighbours_A": {"Cu": [2.47, 2.51, 2.51, 2.54, 2.55, 2.56, 2.57, 2.57, 2.58], "Si": [2.6, 2.74]}, "next_atom_beyond_those_A": 3.11, "Voronoi_volume_A3": 12.4}, "nearest_atom_to_that_site_now_A": 2.29, "In_to_that_A": 2.29, "over_the_lowest_form_eV": {"r²SCAN": 0.0}}, {"form": "B", "In": {"height_A": -2.92, "neighbours_A": {"Cu": [2.55, 2.56, 2.56, 2.6, 2.6, 2.62, 2.67, 2.72, 2.74, 2.75, 2.82]}, "next_atom_beyond_those_A": 3.18, "Voronoi_volume_A3": 14.3, "from_the_nearest_Cu_site_A": 0.29, "Bader_charge_e": 0.44}, "emptiest_Cu_site_before_it_was_emptied": {"height_A": -1.07, "neighbours_A": {"Cu": [2.47, 2.51, 2.51, 2.54, 2.55, 2.56, 2.57, 2.57, 2.58], "Si": [2.6, 2.74]}, "next_atom_beyond_those_A": 3.11, "Voronoi_volume_A3": 12.4}, "nearest_atom_to_that_site_now_A": 2.29, "In_to_that_A": 2.29, "over_the_lowest_form_eV": {"r²SCAN": 0.04}}, {"form": "C", "In": {"height_A": -1.13, "neighbours_A": {"Cu": [2.51, 2.53, 2.57, 2.61, 2.68, 2.69, 2.74, 2.76], "Si": [2.77, 2.87, 3.06]}, "next_atom_beyond_those_A": 3.25, "Voronoi_volume_A3": 15.3, "from_the_nearest_Cu_site_A": 0.28, "Bader_charge_e": 0.46}, "emptiest_Cu_site_before_it_was_emptied": {"height_A": -1.0, "neighbours_A": {"Cu": [2.47, 2.52, 2.52, 2.54, 2.56, 2.58, 2.6, 2.62, 2.62], "Si": [2.57, 2.69, 3.07], "C": [2.81]}, "next_atom_beyond_those_A": 3.63, "Voronoi_volume_A3": 12.4}, "nearest_atom_to_that_site_now_A": 2.3, "In_to_that_A": 2.3, "over_the_lowest_form_eV": {"r²SCAN": 0.09}}, {"form": "D", "In": {"height_A": -3.14, "neighbours_A": {"Cu": [2.55, 2.55, 2.59, 2.61, 2.62, 2.62, 2.68, 2.68, 2.71, 2.72, 2.75]}, "next_atom_beyond_those_A": 3.33, "Voronoi_volume_A3": 14.2, "from_the_nearest_Cu_site_A": 0.2, "Bader_charge_e": 0.42}, "emptiest_Cu_site_before_it_was_emptied": {"height_A": -3.18, "neighbours_A": {"Cu": [2.49, 2.51, 2.52, 2.52, 2.52, 2.53, 2.53, 2.54, 2.54, 2.55, 2.57, 2.62]}, "next_atom_beyond_those_A": 3.51, "Voronoi_volume_A3": 11.5}, "nearest_atom_to_that_site_now_A": 2.33, "In_to_that_A": 2.33, "over_the_lowest_form_eV": {"r²SCAN": 0.2}}, {"form": "E", "In": {"height_A": -3.16, "neighbours_A": {"Cu": [2.55, 2.55, 2.58, 2.59, 2.61, 2.61, 2.66, 2.7, 2.72, 2.75, 2.76]}, "next_atom_beyond_those_A": 3.38, "Voronoi_volume_A3": 14.2, "from_the_nearest_Cu_site_A": 0.22, "Bader_charge_e": 0.43}, "emptiest_Cu_site_before_it_was_emptied": {"height_A": -3.16, "neighbours_A": {"Cu": [2.53, 2.53, 2.53, 2.53, 2.53, 2.53, 2.54, 2.54, 2.54, 2.54, 2.54, 2.54]}, "next_atom_beyond_those_A": 3.57, "Voronoi_volume_A3": 11.5}, "nearest_atom_to_that_site_now_A": 2.31, "In_to_that_A": 2.31, "over_the_lowest_form_eV": {"r²SCAN": 0.27}}, {"form": "F", "In": {"height_A": -3.13, "neighbours_A": {"Cu": [2.6, 2.6, 2.61, 2.61, 2.61, 2.61, 2.63, 2.63, 2.64, 2.64, 2.64, 2.66]}, "next_atom_beyond_those_A": 3.54, "Voronoi_volume_A3": 12.8, "from_the_nearest_Cu_site_A": 0.12, "Bader_charge_e": 0.38}, "emptiest_Cu_site_before_it_was_emptied": {"height_A": -1.16, "neighbours_A": {"Si": [2.39], "Cu": [2.47, 2.49, 2.52, 2.52, 2.53, 2.54, 2.54, 2.55, 2.57]}, "next_atom_beyond_those_A": 3.22, "Voronoi_volume_A3": 12.3}, "nearest_atom_to_that_site_now_A": 2.28, "In_to_that_A": 3.55, "over_the_lowest_form_eV": {"r²SCAN": 0.47}}], "lowest_form_over_the_lowest_state_of_In_here_eV": {"r²SCAN": 0.64, "PBEsol": 0.79, "RPBE": 0.59}, "main_hops": [{"hop": 1, "between_forms": ["D", "E"], "atoms_that_move_A": [["In", 2.11]], "In_at_the_top": {"height_A": -3.16, "neighbours_A": {"Cu": [2.42, 2.43, 2.48, 2.51, 2.74, 2.76, 2.78, 2.79]}, "next_atom_beyond_those_A": 3.26, "Voronoi_volume_A3": 15.6, "Bader_charge_e": 0.49}, "top_over_its_two_ends_eV": {"r²SCAN": [0.49, 0.42]}, "top_over_the_lowest_form_eV": {"r²SCAN": 0.69}}, {"hop": 2, "between_forms": ["one that isn't listed", "F"], "atoms_that_move_A": [["Cu", 2.45]], "Cu_at_the_top": {"height_A": -0.95, "neighbours_A": {"Cu": [2.33, 2.36, 2.45, 2.9], "Si": [2.42, 2.69], "In": [2.7], "C": [2.88]}, "next_atom_beyond_those_A": 3.11, "Voronoi_volume_A3": 15.4, "Bader_charge_e": -0.02}, "top_over_the_lowest_form_eV": {"r²SCAN": 0.83}}, {"hop": 3, "between_forms": ["B", "one that isn't listed"], "atoms_that_move_A": [["Cu", 2.19]], "Cu_at_the_top": {"height_A": -1.11, "neighbours_A": {"Si": [2.3], "Cu": [2.35, 2.37, 2.39]}, "next_atom_beyond_those_A": 2.64, "Voronoi_volume_A3": 15.4, "Bader_charge_e": -0.15}, "top_over_the_lowest_form_eV": {"r²SCAN": 0.83}}, {"hop": 4, "between_forms": ["one that isn't listed", "one that isn't listed"], "atoms_that_move_A": [["Cu", 2.41]], "Cu_at_the_top": {"height_A": -2.16, "neighbours_A": {"Cu": [2.37, 2.39, 2.42, 2.46, 2.6, 2.63, 2.88], "In": [2.71]}, "next_atom_beyond_those_A": 3.05, "Voronoi_volume_A3": 14.9, "Bader_charge_e": 0.06}, "top_over_the_lowest_form_eV": {"r²SCAN": 0.84}}, {"hop": 5, "between_forms": ["D", "F"], "atoms_that_move_A": [["Cu", 2.2]], "Cu_at_the_top": {"height_A": -2.25, "neighbours_A": {"Cu": [2.35, 2.36, 2.44, 2.45, 2.55, 2.71], "In": [2.74]}, "next_atom_beyond_those_A": 2.98, "Voronoi_volume_A3": 14.8, "Bader_charge_e": 0.05}, "top_over_its_two_ends_eV": {"r²SCAN": [0.65, 0.38]}, "top_over_the_lowest_form_eV": {"r²SCAN": 0.85}}], "lowest_route_along_[-101]": {"hops_in_a_repeat": 22, "repeat_A": {"[-101]": 8.85, "[1-21]": 2.19}, "highest_hop": 5, "migration_barrier_eV": {"r²SCAN": 0.85, "PBEsol": 0.78, "RPBE": 0.74}}, "lowest_route_along_[1-21]": {"hops_in_a_repeat": 22, "repeat_A": {"[-101]": 8.85, "[1-21]": 2.19}, "highest_hop": 5, "migration_barrier_eV": {"r²SCAN": 0.85, "PBEsol": 0.78, "RPBE": 0.74}}}, {"defect": "In as an interstitial, or on a site beside an interstitial Cu atom", "not_calculated": "The learned potential put this defect's forms, and any routes that it found, over 1 eV above another's."}], "result": {"in the perfect crystal": {"carried_in_r²SCAN_by": "In in place of Cu, with one Cu vacancy", "activation_energy_eV": {"r²SCAN": 1.69, "PBEsol": 1.79, "RPBE": 1.47}}, "along [-101]": {"carried_in_r²SCAN_by": "In in place of Cu, with one Cu vacancy", "activation_energy_eV": {"r²SCAN": 1.49, "PBEsol": 1.57, "RPBE": 1.33}}, "along [1-21]": {"carried_in_r²SCAN_by": "In in place of Cu, with one Cu vacancy", "activation_energy_eV": {"r²SCAN": 1.49, "PBEsol": 1.57, "RPBE": 1.33}}, "segregation_energy_eV_negative_if_bound": {"r²SCAN": -0.06, "PBEsol": -0.05, "RPBE": -0.14}, "easiest_top_over_the_lowest_state_in_the_perfect_crystal_eV": {"r²SCAN": 1.43, "PBEsol": 1.52, "RPBE": 1.19}, "easiest_direction_less_the_perfect_crystal_eV": {"r²SCAN": -0.21, "PBEsol": -0.23, "RPBE": -0.14}, "agreement": "The methods agree on the sign. In r²SCAN, PBEsol and RPBE the activation energy is lower along the interface. They span 0.09 eV, or 39% of the largest.", "with_the_segregation_energy_counted": {"about": "That difference plus the segregation energy is the change in the activation energy of the flux of In, while it's dilute and in equilibrium with the perfect crystal. A strongly bound one soon fills its sites, and then gains less.", "easiest_direction_less_the_perfect_crystal_eV": {"r²SCAN": -0.27, "PBEsol": -0.28, "RPBE": -0.28}, "agreement": "The methods agree on the sign. In r²SCAN, PBEsol and RPBE that flux has a lower activation energy along the interface. They span 0.01 eV, or 4% of the largest."}, "log10_rates": {"about": "The common logarithm of (kT/h) exp(−E/kT), per second, with that activation energy as E. The prefactor is assumed, and entropies and correlation are left out, so it may be off by a few powers of ten.", "at_100_C": {"easiest direction": {"r²SCAN": -7.2, "PBEsol": -8.3, "RPBE": -5.1, "spread": 3.2}, "perfect crystal": {"r²SCAN": -9.9, "PBEsol": -11.3, "RPBE": -7.0, "spread": 4.3}}, "at_400_C": {"easiest direction": {"r²SCAN": 2.0, "PBEsol": 1.4, "RPBE": 3.2, "spread": 1.8}, "perfect crystal": {"r²SCAN": 0.5, "PBEsol": -0.3, "RPBE": 2.1, "spread": 2.4}}}}, "structures": {"of": "In in place of Cu, with one Cu vacancy, at the interface, relaxed in r²SCAN", "cell_A": [[8.8487, 2.1895, 0.0], [-6.3205, 6.5684, 0.0], [0.0, 0.0, 24.6907]], "interface_at_z_A": 12.35, "symbols": "Si Si Si Si Si Si Si Si Si C C C C C C C C C Cu Cu Cu Cu Cu Cu Cu Cu Cu Cu Cu Cu Cu Si Si Si Si Si Si Si Si Si C C C C C C C C C Si Si Si Si Si Si Si Si Si C C C C C C C C C Si Si Si Si Si Si Si Si Si C C C C C C C C C Cu Cu Cu Cu Cu Cu Cu Cu Cu Cu Cu Cu Cu Cu Cu Cu Cu Cu Cu Cu Cu Cu Cu Cu Cu Cu Cu Cu Cu Cu Cu Cu Cu Cu Cu Cu Cu Cu Cu Cu Cu Cu Cu Cu Cu Cu Cu Cu Cu Cu Cu Cu Cu Cu Cu Cu Cu Cu Cu Cu Cu Cu Cu Cu Cu Cu Cu Cu Cu Cu Cu Cu Cu Cu Cu Cu In", "lowest_form_A": [[-2.1, 2.19, 21.06], [-6.31, 6.56, 21.04], [0.85, 2.91, 21.06], [-4.21, 4.38, 21.06], [-3.35, 7.3, 21.06], [3.8, 3.65, 21.06], [-1.25, 5.11, 21.08], [5.92, 1.46, 21.06], [1.69, 5.83, 21.06], [-0.83, 3.4, 21.69], [1.28, 1.2, 21.67], [2.11, 4.13, 21.62], [-2.94, 5.59, 21.69], [4.23, 1.94, 21.62], [5.06, 4.87, 21.62], [0.01, 6.33, 21.69], [7.19, 2.69, 21.67], [2.94, 7.06, 21.67], [5.03, 4.46, 23.58], [3.69, 6.58, 23.55], [-6.31, 6.56, 23.5], [-1.25, 2.24, 23.5], [-2.57, 4.43, 23.49], [-3.74, 6.54, 23.5], [1.32, 2.08, 23.55], [-0.01, 4.31, 23.49], [-1.18, 6.58, 23.49], [3.9, 2.17, 23.58], [2.48, 4.3, 23.58], [1.23, 6.54, 23.5], [6.4, 2.28, 23.55], [2.94, 0.73, 13.48], [-1.3, 5.13, 13.41], [-0.43, 8.01, 13.44], [0.84, 2.93, 13.61], [1.71, 5.84, 13.44], [-6.32, 6.56, 13.45], [3.8, 3.66, 13.47], [-4.2, 4.39, 13.46], [6.75, 4.38, 13.43], [4.22, 1.94, 14.11], [0.0, 6.31, 14.09], [7.16, 2.67, 14.1], [2.12, 4.15, 14.14], [2.96, 7.05, 14.12], [1.26, 1.21, 14.15], [5.07, 4.87, 14.12], [-2.96, 5.6, 14.14], [-0.86, 3.43, 14.1], [-2.95, 5.6, 16.02], [-0.85, 3.41, 16.01], [0.0, 6.32, 16.0], [1.26, 1.21, 16.03], [2.12, 4.14, 16.03], [2.96, 7.06, 16.01], [4.22, 1.95, 16.02], [5.07, 4.86, 16.02], [7.16, 2.67, 16.0], [-1.68, 6.81, 16.64], [0.42, 4.62, 16.64], [1.27, 7.54, 16.62], [2.53, 2.43, 16.64], [3.38, 5.36, 16.64], [-4.63, 6.08, 16.65], [5.48, 3.16, 16.64], [-2.53, 3.9, 16.65], [-0.43, 1.7, 16.63], [-2.52, 3.89, 18.54], [-0.42, 1.7, 18.52], [0.42, 4.62, 18.54], [-4.63, 6.08, 18.53], [2.54, 2.43, 18.54], [3.38, 5.35, 18.54], [-1.67, 6.81, 18.54], [5.48, 3.16, 18.53], [1.27, 7.54, 18.52], [-1.26, 5.11, 19.17], [0.85, 2.91, 19.15], [1.69, 5.84, 19.15], [-3.36, 7.29, 19.16], [3.8, 3.65, 19.15], [-4.21, 4.38, 19.16], [-0.41, 8.03, 19.16], [-2.1, 2.19, 19.16], [-6.32, 6.57, 19.14], [6.33, 3.66, 0.9], [5.06, 5.86, 0.9], [-5.04, 5.85, 0.89], [-0.0, 1.45, 0.89], [-1.27, 3.65, 0.87], [-2.5, 5.85, 0.87], [2.56, 1.45, 0.9], [1.26, 3.61, 0.9], [0.02, 5.81, 0.87], [5.11, 1.45, 0.9], [3.81, 3.64, 0.91], [2.54, 5.81, 0.9], [1.29, 8.01, 0.9], [7.61, 2.91, 2.95], [-2.51, 2.92, 2.94], [-3.77, 5.11, 2.94], [1.29, 0.72, 2.95], [0.01, 2.91, 2.94], [-1.24, 5.1, 2.94], [-2.49, 7.29, 2.95], [2.56, 2.9, 2.96], [1.29, 5.09, 2.95], [0.03, 7.28, 2.96], [5.09, 2.91, 2.96], [3.82, 5.1, 2.96], [2.55, 7.28, 2.95], [-2.5, 4.38, 5.0], [-3.76, 6.56, 5.01], [1.3, 2.17, 4.99], [0.03, 4.36, 5.0], [-1.22, 6.55, 5.03], [3.84, 2.17, 5.01], [2.57, 4.36, 5.0], [1.3, 6.54, 5.02], [6.36, 2.17, 5.01], [5.09, 4.37, 5.0], [3.82, 6.55, 5.0], [-6.29, 6.54, 4.99], [-1.24, 2.18, 5.0], [-1.25, 3.65, 7.04], [-2.48, 5.84, 7.09], [2.59, 1.44, 7.05], [1.31, 3.62, 7.04], [0.04, 5.8, 7.1], [5.11, 1.45, 7.09], [3.86, 3.64, 7.06], [2.57, 5.79, 7.07], [1.31, 7.99, 7.05], [6.36, 3.64, 7.06], [5.09, 5.84, 7.06], [-5.01, 5.82, 7.05], [0.04, 1.42, 7.01], [-0.04, 2.88, 8.99], [-1.2, 5.08, 9.19], [-2.43, 7.3, 9.16], [2.64, 2.92, 9.07], [1.31, 5.02, 9.19], [0.08, 7.24, 9.14], [5.13, 2.91, 9.16], [3.86, 5.1, 9.14], [2.59, 7.25, 9.1], [7.62, 2.87, 9.07], [-2.52, 2.93, 9.12], [-3.72, 5.12, 9.14], [1.32, 0.7, 9.06], [-1.17, 6.47, 11.28], [3.88, 2.19, 11.35], [2.72, 4.5, 11.32], [1.38, 6.5, 11.17], [6.35, 2.05, 11.19], [5.12, 4.37, 11.34], [3.95, 6.63, 11.19], [-6.28, 6.53, 11.12], [-1.38, 2.08, 11.12], [-2.4, 4.37, 11.28], [-3.7, 6.62, 11.2], [1.18, 2.41, 11.15]], "top_of_the_easiest_route_A": [[-2.1, 2.19, 21.06], [-6.31, 6.56, 21.04], [0.85, 2.91, 21.06], [-4.21, 4.38, 21.06], [-3.35, 7.3, 21.06], [3.8, 3.65, 21.06], [-1.25, 5.11, 21.08], [5.92, 1.46, 21.06], [1.69, 5.83, 21.06], [-0.83, 3.4, 21.69], [1.28, 1.2, 21.67], [2.11, 4.13, 21.62], [-2.94, 5.59, 21.69], [4.23, 1.94, 21.62], [5.06, 4.87, 21.62], [0.01, 6.33, 21.69], [7.19, 2.69, 21.67], [2.94, 7.06, 21.67], [5.03, 4.46, 23.58], [3.69, 6.58, 23.55], [-6.31, 6.56, 23.5], [-1.25, 2.24, 23.5], [-2.57, 4.43, 23.49], [-3.74, 6.54, 23.5], [1.32, 2.08, 23.55], [-0.01, 4.31, 23.49], [-1.18, 6.58, 23.49], [3.9, 2.17, 23.58], [2.48, 4.3, 23.58], [1.23, 6.54, 23.5], [6.4, 2.28, 23.55], [2.97, 0.79, 13.46], [-1.25, 5.12, 13.45], [-0.42, 8.03, 13.49], [0.84, 2.97, 13.44], [1.7, 5.86, 13.45], [-6.31, 6.58, 13.42], [3.81, 3.7, 13.51], [-4.18, 4.39, 13.43], [6.76, 4.38, 13.45], [4.23, 1.98, 14.15], [0.01, 6.33, 14.14], [7.18, 2.68, 14.11], [2.12, 4.16, 14.13], [2.97, 7.07, 14.1], [1.27, 1.24, 14.07], [5.08, 4.89, 14.14], [-2.94, 5.64, 14.08], [-0.84, 3.42, 14.13], [-2.94, 5.62, 16.0], [-0.83, 3.42, 16.02], [0.01, 6.33, 16.02], [1.27, 1.23, 15.99], [2.12, 4.15, 16.02], [2.96, 7.06, 15.99], [4.22, 1.96, 16.04], [5.07, 4.88, 16.02], [7.18, 2.68, 16.0], [-1.68, 6.82, 16.64], [0.43, 4.63, 16.65], [1.28, 7.55, 16.63], [2.53, 2.44, 16.64], [3.38, 5.37, 16.64], [-4.63, 6.1, 16.62], [5.5, 3.18, 16.64], [-2.52, 3.92, 16.64], [-0.41, 1.71, 16.62], [-2.52, 3.91, 18.54], [-0.41, 1.71, 18.52], [0.43, 4.62, 18.54], [-4.62, 6.09, 18.52], [2.54, 2.44, 18.53], [3.38, 5.36, 18.53], [-1.67, 6.82, 18.54], [5.49, 3.17, 18.54], [1.28, 7.55, 18.52], [-1.25, 5.12, 19.17], [0.85, 2.92, 19.16], [1.69, 5.85, 19.15], [-3.36, 7.3, 19.15], [3.8, 3.65, 19.14], [-4.21, 4.39, 19.15], [-0.4, 8.03, 19.16], [-2.09, 2.2, 19.15], [-6.31, 6.57, 19.14], [6.31, 3.64, 0.91], [5.04, 5.85, 0.9], [-5.05, 5.84, 0.89], [-0.02, 1.43, 0.89], [-1.29, 3.63, 0.87], [-2.51, 5.84, 0.87], [2.55, 1.44, 0.91], [1.25, 3.6, 0.9], [0.01, 5.79, 0.87], [5.09, 1.44, 0.9], [3.79, 3.62, 0.92], [2.52, 5.8, 0.9], [1.28, 7.99, 0.89], [7.57, 2.87, 2.95], [-2.54, 2.88, 2.95], [-3.79, 5.09, 2.95], [1.26, 0.7, 2.95], [-0.02, 2.87, 2.95], [-1.26, 5.07, 2.94], [-2.52, 7.26, 2.96], [2.53, 2.87, 2.98], [1.26, 5.05, 2.95], [0.01, 7.25, 2.95], [5.06, 2.87, 2.98], [3.79, 5.07, 2.97], [2.54, 7.26, 2.94], [-2.53, 4.32, 5.0], [-3.8, 6.53, 5.0], [1.25, 2.13, 5.02], [0.0, 4.31, 5.01], [-1.25, 6.51, 5.02], [3.79, 2.12, 5.05], [2.53, 4.31, 5.03], [1.28, 6.5, 4.99], [6.31, 2.12, 5.03], [5.04, 4.31, 5.03], [3.8, 6.51, 5.0], [-6.33, 6.51, 4.99], [-1.29, 2.12, 5.0], [-1.27, 3.54, 7.05], [-2.57, 5.78, 7.02], [2.53, 1.37, 7.11], [1.28, 3.55, 7.09], [0.04, 5.77, 7.04], [5.04, 1.36, 7.15], [3.79, 3.54, 7.13], [2.55, 5.74, 7.06], [1.26, 7.95, 7.05], [6.28, 3.55, 7.1], [5.05, 5.75, 7.07], [-5.07, 5.77, 7.02], [-0.03, 1.39, 7.04], [0.04, 2.79, 9.16], [2.57, 2.75, 9.2], [1.35, 4.97, 9.15], [0.09, 7.28, 9.16], [5.03, 2.78, 9.24], [3.8, 4.98, 9.17], [2.54, 7.19, 9.08], [7.56, 2.85, 9.1], [-2.56, 2.8, 9.17], [-3.89, 5.0, 9.09], [1.19, 0.63, 9.05], [1.38, 2.03, 11.25], [0.12, 4.23, 11.35], [-1.05, 6.52, 11.44], [3.94, 2.15, 11.62], [2.64, 4.26, 11.33], [1.44, 6.43, 11.17], [6.42, 2.09, 11.23], [5.15, 4.33, 11.36], [3.9, 6.51, 11.18], [-6.25, 6.48, 11.09], [-1.23, 2.1, 11.2], [-2.52, 4.4, 11.37], [-3.03, 7.05, 10.1], [-1.3, 5.13, 9.2]]}, "run_times": ["search for forms and paths on the learned potential PET-MAD, 16 runs (107 to 163 atoms): 2 to 5,518 s each on 8 vCPUs (AMD EPYC, Intel Xeon).", "search for forms and paths on the learned potential PET-MAD, 2 runs (162 to 164 atoms): 1,844 to 7,880 s each on 16 vCPUs (Intel Xeon).", "force constants on the learned potential PET-MAD, from which DFT's optimiser starts, 19 runs (162 to 163 atoms): 71 to 219 s each on 8 vCPUs (AMD EPYC, Intel Xeon).", "r²SCAN relaxations of forms, paths and saddles in the DFT code, 22 runs (162 to 163 atoms): 23 to 167 s each on one H100.", "r²SCAN single point, with a search for lower electronic states, in the DFT code, 15 runs (107 to 163 atoms): 34 to 49 s each on one H100.", "PBEsol stresses of the perfect crystal, for its lattice, in the DFT code (1 atoms): 4 s on 16 vCPUs (AMD EPYC).", "PBEsol single point, with a search for lower electronic states, in the DFT code, 6 runs (162 to 163 atoms): 24 to 27 s each on one H100.", "RPBE stresses of the perfect crystal, for its lattice, in the DFT code (1 atoms): 5 s on 16 vCPUs (AMD EPYC).", "RPBE single point, with a search for lower electronic states, in the DFT code, 6 runs (162 to 163 atoms): 25 to 37 s each on one H100.", "r²SCAN single point, with a search for lower electronic states, in the DFT code, 5 runs (107 to 163 atoms): 30 to 45 s each on one H200.", "PBEsol single point, with a search for lower electronic states, in the DFT code (163 atoms): 28 s on one H200.", "RPBE single point, with a search for lower electronic states, in the DFT code (163 atoms): 33 s on one H200.", "r²SCAN relaxations of forms, paths and saddles in the DFT code, 5 runs (107 to 108 atoms): 109 to 259 s each on 8 vCPUs (AMD EPYC).", "PBEsol single point, with a search for lower electronic states, in the DFT code, 4 runs (107 to 108 atoms): 364 to 642 s each on 8 vCPUs (AMD EPYC, AMD EPYC 9755, Intel Xeon).", "RPBE single point, with a search for lower electronic states, in the DFT code, 4 runs (107 to 108 atoms): 389 to 450 s each on 8 vCPUs (AMD EPYC, Intel Xeon).", "r²SCAN single point, with a search for lower electronic states, in the DFT code (108 atoms): 371 s on 16 vCPUs (AMD EPYC)."]}